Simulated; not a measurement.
{"series": "WSSe (Se–W–S from the bottom) on WSSe (S–W–Se from the bottom), parallel", "what_changes": "the vertical field", "about": "These values are gathered from the members' own records, and the series may have further members that aren't given here. A pair of members is compared in the methods that have both. The methods disagree on it if two put it in opposite orders, each by more than any stated margin, and it's otherwise too close to tell if one is within that margin. Signs are counted likewise. A percentage is null where the mean size is within the margin. Agreement between methods doesn't show that they're right.", "quantities": [{"quantity": "the gap in the first hollow (AbA BcB), in eV", "methods_and_checks": ["Plane-wave PAW DFT in VASP, for free-standing layers with static nuclei, each in its method's own structure. Any values in HSE06 or the RPA are instead single points on the r²SCAN+rVV10 structures. Each layer's type of structure is assumed, and it may never have been made in that form. A stacking's letters are its planes' sites from the bottom, with capitals for the anions and a space between layers. A step is the electrostatic potential in the vacuum above less that below. The response to a field wasn't checked against measurements. The atoms are held."], "members": [{"member": "−2 V/nm", "r²SCAN+rVV10": 1.537, "LDA": 1.415, "HSE06": 1.917}, {"member": "−1 V/nm", "r²SCAN+rVV10": 1.604, "LDA": 1.426}, {"member": "−0.4 V/nm", "r²SCAN+rVV10": 1.61, "LDA": 1.426}, {"member": "0 V/nm", "r²SCAN+rVV10": 1.607, "LDA": 1.423, "HSE06": 2.027}, {"member": "+0.4 V/nm", "r²SCAN+rVV10": 1.6, "LDA": 1.417}, {"member": "+1 V/nm", "r²SCAN+rVV10": 1.575, "LDA": 1.404}, {"member": "+2 V/nm", "r²SCAN+rVV10": 1.487, "LDA": 1.372, "HSE06": 1.871}], "agreement": {"margin": 0.003, "all methods": {"on_each_member's_sign": {"agree": 7, "disagree": 0}, "on_each_pair's_order": {"agree": 16, "too_close_to_tell": 4}}, "LDA against r²SCAN+rVV10": {"on_each_member's_sign": {"agree": 7, "disagree": 0}, "on_each_pair's_order": {"agree": 16, "too_close_to_tell": 4}, "mean_difference": -0.162, "mean_absolute_difference_as_percent_of_the_mean_size": 10.3, "mean_absolute_difference_in_changes_between_members_as_percent_of_their_mean_size": 63.8}, "HSE06 against r²SCAN+rVV10": {"on_each_member's_sign": {"agree": 3, "disagree": 0}, "on_each_pair's_order": {"agree": 3, "disagree": 0}, "mean_difference": 0.395, "mean_absolute_difference_as_percent_of_the_mean_size": 25.6, "mean_absolute_difference_in_changes_between_members_as_percent_of_their_mean_size": 33.3}}}, {"quantity": "the energy of the bridge over the first hollow (AbA BcB), in meV per cell"}]}